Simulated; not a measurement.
{"series": "Thermal ALD from Ti(CH3)Cl3 and Al(CH3)2Cl and then H2", "what_changes": "the film or its face", "about": "These values are gathered from the members' own records, and the series may have further members that aren't given here. A pair of members is compared in the methods that have both. The methods disagree on it if two put it in opposite orders, each by more than any stated margin, and it's otherwise too close to tell if one is within that margin. Signs are counted likewise. A percentage is null where the mean size is within the margin. Agreement between methods doesn't show that they're right.", "quantities": [{"quantity": "the lowest temperature at which the precursor by itself goes on depositing its metal, or a carbide, nitride, oxide or phosphide of it, in K", "methods_and_checks": ["Our own mean-field simulations of thermal ALD on one face of the film, every 25 °C from 50 to 650 °C, with rate constants from plane-wave DFT: rev-vdW-DF2's structures and vibrations, and each functional's single points. Doses are 10 Pa of the precursor for 2 s and 100 Pa of each co-reactant for 10 s. optB88-vdW is close kin to rev-vdW-DF2, and RPBE has no dispersion, which can give a molecule a false barrier to landing. The model has only the film's own surface and buries free carbon only where a quantity says so, so it can miss the decomposition that ends a real window. It assumes that by-products never return, so that an uphill cycle can run, that a dose of Si or B limits itself, and that just one layer of a compound film can react in a cycle, and mixes freely. It also assumes that H and a co-reactant's own species don't crowd the precursor's, though in DFT's layers they do. Many windows rest on that, so a note gives rev-vdW-DF2's value with shared crowding where it differs. Each cycle has its own list of steps, whose choice can change a carbon-bearing precursor's growth hundreds of times, and decide whether there is any. A full layer can jam, since a step's products need their whole size in it, which can give a false lack of growth. Growth can be very sensitive to those sizes: making one residue 7% smaller cut one cycle's a hundredfold, and giving fragments that differ only in H their own sizes, in place of one, moved some onsets by over 200 K, in several functionals alike. Growth counts as the film's where it's near its composition, the precursor doesn't go on depositing with its residues, and no one foreign solid stays favoured, with over one atom a nm² of its foreign elements on the face, through all the doses (in unlimited growth, the precursor's) of the last cycle, or of most of the last ones where they swing. One usually is after some dose, so a real film may be impure. Growth doesn't count as self-limited where a longer dose of the precursor, or of a co-reactant with Al or Zn, was found to raise the deposit steeply, to several layers. All four functionals put every checked deposition from a halide, a carbonyl or RuO4 too far uphill, by about half of its enthalpy's mean size, so a lack of growth, or etching, may be false even where they agree. This model missed our pass mark against published processes (70% of each outcome right, and temperatures within 50 K, better than guessing their median and 75% in order). So did an earlier version, whose cases guided its changes. It ran at its own doses, on flat faces, and is fitted to no case, but wasn't built blind to any. Growth counted, self-limited or not, at any temperature that the paper tried, unless one foreign solid stayed favoured. The figures are rev-vdW-DF2's. Its new cases are too few for a pass. Of 6 processes that grew the metal, it grew it in 3, but all of those are just old cases with one more dose. In 6 that grew an oxide or a nitride, it grew no metal, but nothing else either. For 7 precursors, its temperatures of decomposition were a mean 219 K from the published ones (42% of the absolute temperature; +162 K with its sign), or 120 K (23%; +40 K) if their carbon can become graphite, against 85 K for guessing their median. Many of the published ones are only upper bounds, and one is disputed. On the old cases, which are no test of the changes, it grew the metal in 19 of the 24 that did (RPBE in 4, and rev-vdW-DF2 in 2 if every adsorbate crowds every other), and wrongly in 3 of the 11 that didn't. It was off by 78 K (16%; +58 K) in 18 lowest reported temperatures of growth, against 47 K for guessing, and by 267 K (50%; +255 K) in 8 of decomposition, or 126 K (24%; +37 K) with graphite, against 86 K. Temperatures outside 50 to 650 °C count as those ends, and without graphite 9 of the 15 precursors didn't decompose below 650 °C. Most of the processes that grew the metal burn the ligands of Ru, Rh or Ir, and none confirms the model's growth from a chloride, or of a silicide or an aluminide. The model also missed our pass mark on published processes for Co, Cu, Ni, Pt, W and four nitrides, with no silicide or aluminide among them. They were listed beforehand, but the model was then changed after runs on closely related cycles, and a few weren't calculated. In rev-vdW-DF2 it grew the metal in 13 of 15 that did (7 if every adsorbate crowds every other, and 4 in RPBE), though two of those were only a Cu precursor's own decomposition. The count stayed at 13 until more of nitrogen's steps were added, which made it 14, but that came after these results had been seen, so the gain is no test. It grew the metal in just 2 of 12 more that had been set aside as poorer tests. It grew a conducting nitride in 2 of 10 that did, and only from 450 °C. Of 28 that gave an oxide, another nitride or nothing, it wrongly grew the conductor in 11 (4 with that crowding), and nothing in 14. With O₂ or O₃ as the only co-reactant, all 12 processes of Co, Cu, Ni and W really gave oxides, but it gave the metal in 7. It was off by a mean 122 K (23% of the absolute temperature; +89 K with its sign) in 11 lowest reported temperatures of growth, most of all on the nitrides, against 79 K for guessing their median. In 11 temperatures of decomposition, many only bounds and none on Cu or Ni, it was off by 264 K (51%; +264 K), or 135 K (26%; +84 K) with graphite, against 66 K. Those figures count as 650 °C the 2 that didn't grow below that, and the 7 that didn't decompose (1 with graphite)."], "members": [{"member": "Al₃Ti(110)", "note": "With shared crowding, 448 K. Any metal from the precursor by itself grows at this compound face's rates, though it would soon cover the face, so such growth may be false. The precursor's carbon has no sink in the model's main runs, so any that stays shuts the face, and limits the growth by assumption. A lack of deposition by the precursor alone, or a window's upper end, is therefore no sign that it's stable. In the other limit, if its carbon can also become graphite with no barrier, which may be too easy, the precursor alone first goes on depositing at 125 °C in rev-vdW-DF2. Only bare C atoms and chains become graphite, so any other fragments can jam the face, and delay that by over 100 K. TiCl3 leaves as fast as its vapour pressure in the model allows at 200 to 225 °C in r²SCAN+rVV10; 225 °C in optB88-vdW. That rate is an upper bound, and the pressure can be several powers of ten off, so any etching, onset or end of growth there is unsure. Near or below the simulated amounts of C*, DFT's layers rebuild the face or react, so their saturation is unsure, and a real face may go on reacting.", "r²SCAN+rVV10": 498.0, "optB88-vdW": 548.0}, {"member": "γ-TiAl(110)", "note": "No temperature can be given in rev-vdW-DF2 and optB88-vdW. With shared crowding, 523 K. Any metal from the precursor by itself grows at this compound face's rates, though it would soon cover the face, so such growth may be false. The precursor's carbon has no sink in the model's main runs, so any that stays shuts the face, and limits the growth by assumption. A lack of deposition by the precursor alone, or a window's upper end, is therefore no sign that it's stable. In the other limit, if its carbon can also become graphite with no barrier, which may be too easy, the precursor alone first goes on depositing at 175 °C in rev-vdW-DF2. Only bare C atoms and chains become graphite, so any other fragments can jam the face, and delay that by over 100 K. TiCl3 leaves as fast as its vapour pressure in the model allows at 200 °C in r²SCAN+rVV10. That rate is an upper bound, and the pressure can be several powers of ten off, so any etching, onset or end of growth there is unsure. Near or below the simulated amounts of C*, DFT's layers rebuild the face or react, so their saturation is unsure, and a real face may go on reacting."}]}, {"quantity": "the lowest temperature at which one dose of the precursor by itself leaves a C atom a nm² in broken ligands, in K", "methods_and_checks": ["Our own mean-field simulations of thermal ALD on one face of the film, every 25 °C from 50 to 650 °C, with rate constants from plane-wave DFT: rev-vdW-DF2's structures and vibrations, and each functional's single points. Doses are 10 Pa of the precursor for 2 s and 100 Pa of each co-reactant for 10 s. optB88-vdW is close kin to rev-vdW-DF2, and RPBE has no dispersion, which can give a molecule a false barrier to landing. The model has only the film's own surface and buries free carbon only where a quantity says so, so it can miss the decomposition that ends a real window. It assumes that by-products never return, so that an uphill cycle can run, that a dose of Si or B limits itself, and that just one layer of a compound film can react in a cycle, and mixes freely. It also assumes that H and a co-reactant's own species don't crowd the precursor's, though in DFT's layers they do. Many windows rest on that, so a note gives rev-vdW-DF2's value with shared crowding where it differs. Each cycle has its own list of steps, whose choice can change a carbon-bearing precursor's growth hundreds of times, and decide whether there is any. A full layer can jam, since a step's products need their whole size in it, which can give a false lack of growth. Growth can be very sensitive to those sizes: making one residue 7% smaller cut one cycle's a hundredfold, and giving fragments that differ only in H their own sizes, in place of one, moved some onsets by over 200 K, in several functionals alike. Growth counts as the film's where it's near its composition, the precursor doesn't go on depositing with its residues, and no one foreign solid stays favoured, with over one atom a nm² of its foreign elements on the face, through all the doses (in unlimited growth, the precursor's) of the last cycle, or of most of the last ones where they swing. One usually is after some dose, so a real film may be impure. Growth doesn't count as self-limited where a longer dose of the precursor, or of a co-reactant with Al or Zn, was found to raise the deposit steeply, to several layers. All four functionals put every checked deposition from a halide, a carbonyl or RuO4 too far uphill, by about half of its enthalpy's mean size, so a lack of growth, or etching, may be false even where they agree. This model missed our pass mark against published processes (70% of each outcome right, and temperatures within 50 K, better than guessing their median and 75% in order). So did an earlier version, whose cases guided its changes. It ran at its own doses, on flat faces, and is fitted to no case, but wasn't built blind to any. Growth counted, self-limited or not, at any temperature that the paper tried, unless one foreign solid stayed favoured. The figures are rev-vdW-DF2's. Its new cases are too few for a pass. Of 6 processes that grew the metal, it grew it in 3, but all of those are just old cases with one more dose. In 6 that grew an oxide or a nitride, it grew no metal, but nothing else either. For 7 precursors, its temperatures of decomposition were a mean 219 K from the published ones (42% of the absolute temperature; +162 K with its sign), or 120 K (23%; +40 K) if their carbon can become graphite, against 85 K for guessing their median. Many of the published ones are only upper bounds, and one is disputed. On the old cases, which are no test of the changes, it grew the metal in 19 of the 24 that did (RPBE in 4, and rev-vdW-DF2 in 2 if every adsorbate crowds every other), and wrongly in 3 of the 11 that didn't. It was off by 78 K (16%; +58 K) in 18 lowest reported temperatures of growth, against 47 K for guessing, and by 267 K (50%; +255 K) in 8 of decomposition, or 126 K (24%; +37 K) with graphite, against 86 K. Temperatures outside 50 to 650 °C count as those ends, and without graphite 9 of the 15 precursors didn't decompose below 650 °C. Most of the processes that grew the metal burn the ligands of Ru, Rh or Ir, and none confirms the model's growth from a chloride, or of a silicide or an aluminide. The model also missed our pass mark on published processes for Co, Cu, Ni, Pt, W and four nitrides, with no silicide or aluminide among them. They were listed beforehand, but the model was then changed after runs on closely related cycles, and a few weren't calculated. In rev-vdW-DF2 it grew the metal in 13 of 15 that did (7 if every adsorbate crowds every other, and 4 in RPBE), though two of those were only a Cu precursor's own decomposition. The count stayed at 13 until more of nitrogen's steps were added, which made it 14, but that came after these results had been seen, so the gain is no test. It grew the metal in just 2 of 12 more that had been set aside as poorer tests. It grew a conducting nitride in 2 of 10 that did, and only from 450 °C. Of 28 that gave an oxide, another nitride or nothing, it wrongly grew the conductor in 11 (4 with that crowding), and nothing in 14. With O₂ or O₃ as the only co-reactant, all 12 processes of Co, Cu, Ni and W really gave oxides, but it gave the metal in 7. It was off by a mean 122 K (23% of the absolute temperature; +89 K with its sign) in 11 lowest reported temperatures of growth, most of all on the nitrides, against 79 K for guessing their median. In 11 temperatures of decomposition, many only bounds and none on Cu or Ni, it was off by 264 K (51%; +264 K), or 135 K (26%; +84 K) with graphite, against 66 K. Those figures count as 650 °C the 2 that didn't grow below that, and the 7 that didn't decompose (1 with graphite)."], "members": [{"member": "Al₃Ti(110)", "note": "None up to 923 K in RPBE. Any metal from the precursor by itself grows at this compound face's rates, though it would soon cover the face, so such growth may be false. The precursor's carbon has no sink in the model's main runs, so any that stays shuts the face, and limits the growth by assumption. A lack of deposition by the precursor alone, or a window's upper end, is therefore no sign that it's stable. In the other limit, if its carbon can also become graphite with no barrier, which may be too easy, the precursor alone first goes on depositing at 125 °C in rev-vdW-DF2. Only bare C atoms and chains become graphite, so any other fragments can jam the face, and delay that by over 100 K. TiCl3 leaves as fast as its vapour pressure in the model allows at 200 to 225 °C in r²SCAN+rVV10; 225 °C in optB88-vdW. That rate is an upper bound, and the pressure can be several powers of ten off, so any etching, onset or end of growth there is unsure. Near or below the simulated amounts of C*, DFT's layers rebuild the face or react, so their saturation is unsure, and a real face may go on reacting."}, {"member": "γ-TiAl(110)", "note": "Any metal from the precursor by itself grows at this compound face's rates, though it would soon cover the face, so such growth may be false. The precursor's carbon has no sink in the model's main runs, so any that stays shuts the face, and limits the growth by assumption. A lack of deposition by the precursor alone, or a window's upper end, is therefore no sign that it's stable. In the other limit, if its carbon can also become graphite with no barrier, which may be too easy, the precursor alone first goes on depositing at 175 °C in rev-vdW-DF2. Only bare C atoms and chains become graphite, so any other fragments can jam the face, and delay that by over 100 K. TiCl3 leaves as fast as its vapour pressure in the model allows at 200 °C in r²SCAN+rVV10. That rate is an upper bound, and the pressure can be several powers of ten off, so any etching, onset or end of growth there is unsure. Near or below the simulated amounts of C*, DFT's layers rebuild the face or react, so their saturation is unsure, and a real face may go on reacting."}]}, {"quantity": "the lowest temperature at which the precursor by itself goes on depositing if its carbon can also become graphite with no barrier, in K", "methods_and_checks": ["Our own mean-field simulations of thermal ALD on one face of the film, every 25 °C from 50 to 650 °C, with rate constants from plane-wave DFT: rev-vdW-DF2's structures and vibrations, and each functional's single points. Doses are 10 Pa of the precursor for 2 s and 100 Pa of each co-reactant for 10 s. optB88-vdW is close kin to rev-vdW-DF2, and RPBE has no dispersion, which can give a molecule a false barrier to landing. The model has only the film's own surface and buries free carbon only where a quantity says so, so it can miss the decomposition that ends a real window. It assumes that by-products never return, so that an uphill cycle can run, that a dose of Si or B limits itself, and that just one layer of a compound film can react in a cycle, and mixes freely. It also assumes that H and a co-reactant's own species don't crowd the precursor's, though in DFT's layers they do. Many windows rest on that, so a note gives rev-vdW-DF2's value with shared crowding where it differs. Each cycle has its own list of steps, whose choice can change a carbon-bearing precursor's growth hundreds of times, and decide whether there is any. A full layer can jam, since a step's products need their whole size in it, which can give a false lack of growth. Growth can be very sensitive to those sizes: making one residue 7% smaller cut one cycle's a hundredfold, and giving fragments that differ only in H their own sizes, in place of one, moved some onsets by over 200 K, in several functionals alike. Growth counts as the film's where it's near its composition, the precursor doesn't go on depositing with its residues, and no one foreign solid stays favoured, with over one atom a nm² of its foreign elements on the face, through all the doses (in unlimited growth, the precursor's) of the last cycle, or of most of the last ones where they swing. One usually is after some dose, so a real film may be impure. Growth doesn't count as self-limited where a longer dose of the precursor, or of a co-reactant with Al or Zn, was found to raise the deposit steeply, to several layers. All four functionals put every checked deposition from a halide, a carbonyl or RuO4 too far uphill, by about half of its enthalpy's mean size, so a lack of growth, or etching, may be false even where they agree. This model missed our pass mark against published processes (70% of each outcome right, and temperatures within 50 K, better than guessing their median and 75% in order). So did an earlier version, whose cases guided its changes. It ran at its own doses, on flat faces, and is fitted to no case, but wasn't built blind to any. Growth counted, self-limited or not, at any temperature that the paper tried, unless one foreign solid stayed favoured. The figures are rev-vdW-DF2's. Its new cases are too few for a pass. Of 6 processes that grew the metal, it grew it in 3, but all of those are just old cases with one more dose. In 6 that grew an oxide or a nitride, it grew no metal, but nothing else either. For 7 precursors, its temperatures of decomposition were a mean 219 K from the published ones (42% of the absolute temperature; +162 K with its sign), or 120 K (23%; +40 K) if their carbon can become graphite, against 85 K for guessing their median. Many of the published ones are only upper bounds, and one is disputed. On the old cases, which are no test of the changes, it grew the metal in 19 of the 24 that did (RPBE in 4, and rev-vdW-DF2 in 2 if every adsorbate crowds every other), and wrongly in 3 of the 11 that didn't. It was off by 78 K (16%; +58 K) in 18 lowest reported temperatures of growth, against 47 K for guessing, and by 267 K (50%; +255 K) in 8 of decomposition, or 126 K (24%; +37 K) with graphite, against 86 K. Temperatures outside 50 to 650 °C count as those ends, and without graphite 9 of the 15 precursors didn't decompose below 650 °C. Most of the processes that grew the metal burn the ligands of Ru, Rh or Ir, and none confirms the model's growth from a chloride, or of a silicide or an aluminide. The model also missed our pass mark on published processes for Co, Cu, Ni, Pt, W and four nitrides, with no silicide or aluminide among them. They were listed beforehand, but the model was then changed after runs on closely related cycles, and a few weren't calculated. In rev-vdW-DF2 it grew the metal in 13 of 15 that did (7 if every adsorbate crowds every other, and 4 in RPBE), though two of those were only a Cu precursor's own decomposition. The count stayed at 13 until more of nitrogen's steps were added, which made it 14, but that came after these results had been seen, so the gain is no test. It grew the metal in just 2 of 12 more that had been set aside as poorer tests. It grew a conducting nitride in 2 of 10 that did, and only from 450 °C. Of 28 that gave an oxide, another nitride or nothing, it wrongly grew the conductor in 11 (4 with that crowding), and nothing in 14. With O₂ or O₃ as the only co-reactant, all 12 processes of Co, Cu, Ni and W really gave oxides, but it gave the metal in 7. It was off by a mean 122 K (23% of the absolute temperature; +89 K with its sign) in 11 lowest reported temperatures of growth, most of all on the nitrides, against 79 K for guessing their median. In 11 temperatures of decomposition, many only bounds and none on Cu or Ni, it was off by 264 K (51%; +264 K), or 135 K (26%; +84 K) with graphite, against 66 K. Those figures count as 650 °C the 2 that didn't grow below that, and the 7 that didn't decompose (1 with graphite)."], "members": [{"member": "Al₃Ti(110)", "note": "Any metal from the precursor by itself grows at this compound face's rates, though it would soon cover the face, so such growth may be false. The precursor's carbon has no sink in the model's main runs, so any that stays shuts the face, and limits the growth by assumption. A lack of deposition by the precursor alone, or a window's upper end, is therefore no sign that it's stable. In the other limit, if its carbon can also become graphite with no barrier, which may be too easy, the precursor alone first goes on depositing at 125 °C in rev-vdW-DF2. Only bare C atoms and chains become graphite, so any other fragments can jam the face, and delay that by over 100 K. TiCl3 leaves as fast as its vapour pressure in the model allows at 200 to 225 °C in r²SCAN+rVV10; 225 °C in optB88-vdW. That rate is an upper bound, and the pressure can be several powers of ten off, so any etching, onset or end of growth there is unsure. Near or below the simulated amounts of C*, DFT's layers rebuild the face or react, so their saturation is unsure, and a real face may go on reacting."}, {"member": "γ-TiAl(110)", "note": "With shared crowding, 498 K. Any metal from the precursor by itself grows at this compound face's rates, though it would soon cover the face, so such growth may be false. The precursor's carbon has no sink in the model's main runs, so any that stays shuts the face, and limits the growth by assumption. A lack of deposition by the precursor alone, or a window's upper end, is therefore no sign that it's stable. In the other limit, if its carbon can also become graphite with no barrier, which may be too easy, the precursor alone first goes on depositing at 175 °C in rev-vdW-DF2. Only bare C atoms and chains become graphite, so any other fragments can jam the face, and delay that by over 100 K. TiCl3 leaves as fast as its vapour pressure in the model allows at 200 °C in r²SCAN+rVV10. That rate is an upper bound, and the pressure can be several powers of ten off, so any etching, onset or end of growth there is unsure. Near or below the simulated amounts of C*, DFT's layers rebuild the face or react, so their saturation is unsure, and a real face may go on reacting.", "rev-vdW-DF2": 448.0, "optB88-vdW": 448.0}]}, {"quantity": "the width of the film's window of self-limited growth up to 400 °C, in K (25 for each temperature in it)", "methods_and_checks": ["Our own mean-field simulations of thermal ALD on one face of the film, every 25 °C from 50 to 650 °C, with rate constants from plane-wave DFT: rev-vdW-DF2's structures and vibrations, and each functional's single points. Doses are 10 Pa of the precursor for 2 s and 100 Pa of each co-reactant for 10 s. optB88-vdW is close kin to rev-vdW-DF2, and RPBE has no dispersion, which can give a molecule a false barrier to landing. The model has only the film's own surface and buries free carbon only where a quantity says so, so it can miss the decomposition that ends a real window. It assumes that by-products never return, so that an uphill cycle can run, that a dose of Si or B limits itself, and that just one layer of a compound film can react in a cycle, and mixes freely. It also assumes that H and a co-reactant's own species don't crowd the precursor's, though in DFT's layers they do. Many windows rest on that, so a note gives rev-vdW-DF2's value with shared crowding where it differs. Each cycle has its own list of steps, whose choice can change a carbon-bearing precursor's growth hundreds of times, and decide whether there is any. A full layer can jam, since a step's products need their whole size in it, which can give a false lack of growth. Growth can be very sensitive to those sizes: making one residue 7% smaller cut one cycle's a hundredfold, and giving fragments that differ only in H their own sizes, in place of one, moved some onsets by over 200 K, in several functionals alike. Growth counts as the film's where it's near its composition, the precursor doesn't go on depositing with its residues, and no one foreign solid stays favoured, with over one atom a nm² of its foreign elements on the face, through all the doses (in unlimited growth, the precursor's) of the last cycle, or of most of the last ones where they swing. One usually is after some dose, so a real film may be impure. Growth doesn't count as self-limited where a longer dose of the precursor, or of a co-reactant with Al or Zn, was found to raise the deposit steeply, to several layers. All four functionals put every checked deposition from a halide, a carbonyl or RuO4 too far uphill, by about half of its enthalpy's mean size, so a lack of growth, or etching, may be false even where they agree. This model missed our pass mark against published processes (70% of each outcome right, and temperatures within 50 K, better than guessing their median and 75% in order). So did an earlier version, whose cases guided its changes. It ran at its own doses, on flat faces, and is fitted to no case, but wasn't built blind to any. Growth counted, self-limited or not, at any temperature that the paper tried, unless one foreign solid stayed favoured. The figures are rev-vdW-DF2's. Its new cases are too few for a pass. Of 6 processes that grew the metal, it grew it in 3, but all of those are just old cases with one more dose. In 6 that grew an oxide or a nitride, it grew no metal, but nothing else either. For 7 precursors, its temperatures of decomposition were a mean 219 K from the published ones (42% of the absolute temperature; +162 K with its sign), or 120 K (23%; +40 K) if their carbon can become graphite, against 85 K for guessing their median. Many of the published ones are only upper bounds, and one is disputed. On the old cases, which are no test of the changes, it grew the metal in 19 of the 24 that did (RPBE in 4, and rev-vdW-DF2 in 2 if every adsorbate crowds every other), and wrongly in 3 of the 11 that didn't. It was off by 78 K (16%; +58 K) in 18 lowest reported temperatures of growth, against 47 K for guessing, and by 267 K (50%; +255 K) in 8 of decomposition, or 126 K (24%; +37 K) with graphite, against 86 K. Temperatures outside 50 to 650 °C count as those ends, and without graphite 9 of the 15 precursors didn't decompose below 650 °C. Most of the processes that grew the metal burn the ligands of Ru, Rh or Ir, and none confirms the model's growth from a chloride, or of a silicide or an aluminide. The model also missed our pass mark on published processes for Co, Cu, Ni, Pt, W and four nitrides, with no silicide or aluminide among them. They were listed beforehand, but the model was then changed after runs on closely related cycles, and a few weren't calculated. In rev-vdW-DF2 it grew the metal in 13 of 15 that did (7 if every adsorbate crowds every other, and 4 in RPBE), though two of those were only a Cu precursor's own decomposition. The count stayed at 13 until more of nitrogen's steps were added, which made it 14, but that came after these results had been seen, so the gain is no test. It grew the metal in just 2 of 12 more that had been set aside as poorer tests. It grew a conducting nitride in 2 of 10 that did, and only from 450 °C. Of 28 that gave an oxide, another nitride or nothing, it wrongly grew the conductor in 11 (4 with that crowding), and nothing in 14. With O₂ or O₃ as the only co-reactant, all 12 processes of Co, Cu, Ni and W really gave oxides, but it gave the metal in 7. It was off by a mean 122 K (23% of the absolute temperature; +89 K with its sign) in 11 lowest reported temperatures of growth, most of all on the nitrides, against 79 K for guessing their median. In 11 temperatures of decomposition, many only bounds and none on Cu or Ni, it was off by 264 K (51%; +264 K), or 135 K (26%; +84 K) with graphite, against 66 K. Those figures count as 650 °C the 2 that didn't grow below that, and the 7 that didn't decompose (1 with graphite)."], "members": [{"member": "Al₃Ti(110)", "note": "Any metal from the precursor by itself grows at this compound face's rates, though it would soon cover the face, so such growth may be false. The precursor's carbon has no sink in the model's main runs, so any that stays shuts the face, and limits the growth by assumption. A lack of deposition by the precursor alone, or a window's upper end, is therefore no sign that it's stable. In the other limit, if its carbon can also become graphite with no barrier, which may be too easy, the precursor alone first goes on depositing at 125 °C in rev-vdW-DF2. Only bare C atoms and chains become graphite, so any other fragments can jam the face, and delay that by over 100 K. TiCl3 leaves as fast as its vapour pressure in the model allows at 200 to 225 °C in r²SCAN+rVV10; 225 °C in optB88-vdW. That rate is an upper bound, and the pressure can be several powers of ten off, so any etching, onset or end of growth there is unsure. In rev-vdW-DF2 at 225 to 275 °C a dose converts or removes nearly all of the main solid in the one layer within reach, so with a deeper reach it might go on. Near or below the simulated amounts of C*, DFT's layers rebuild the face or react, so their saturation is unsure, and a real face may go on reacting.", "rev-vdW-DF2": 0.0, "r²SCAN+rVV10": 0.0, "optB88-vdW": 0.0, "RPBE": 0.0}, {"member": "γ-TiAl(110)", "note": "Any metal from the precursor by itself grows at this compound face's rates, though it would soon cover the face, so such growth may be false. The precursor's carbon has no sink in the model's main runs, so any that stays shuts the face, and limits the growth by assumption. A lack of deposition by the precursor alone, or a window's upper end, is therefore no sign that it's stable. In the other limit, if its carbon can also become graphite with no barrier, which may be too easy, the precursor alone first goes on depositing at 175 °C in rev-vdW-DF2. Only bare C atoms and chains become graphite, so any other fragments can jam the face, and delay that by over 100 K. TiCl3 leaves as fast as its vapour pressure in the model allows at 200 °C in r²SCAN+rVV10. That rate is an upper bound, and the pressure can be several powers of ten off, so any etching, onset or end of growth there is unsure. Near or below the simulated amounts of C*, DFT's layers rebuild the face or react, so their saturation is unsure, and a real face may go on reacting.", "rev-vdW-DF2": 0.0, "r²SCAN+rVV10": 0.0, "optB88-vdW": 0.0, "RPBE": 0.0}], "agreement": {"margin": 25.0, "all methods but RPBE": {"on_each_member's_sign": {"agree": 0, "disagree": 0, "too_close_to_tell": 2}, "on_each_pair's_order": {"agree": 0, "disagree": 0, "too_close_to_tell": 1}}, "all methods": {"on_each_member's_sign": {"agree": 0, "disagree": 0, "too_close_to_tell": 2}, "on_each_pair's_order": {"agree": 0, "disagree": 0, "too_close_to_tell": 1}}, "r²SCAN+rVV10 against rev-vdW-DF2": {"on_each_member's_sign": {"agree": 0, "disagree": 0, "too_close_to_tell": 2}, "on_each_pair's_order": {"agree": 0, "disagree": 0, "too_close_to_tell": 1}, "mean_difference": 0.0, "mean_absolute_difference_as_percent_of_the_mean_size": null, "mean_absolute_difference_in_changes_between_members_as_percent_of_their_mean_size": null}, "optB88-vdW against rev-vdW-DF2": {"on_each_member's_sign": {"agree": 0, "disagree": 0, "too_close_to_tell": 2}, "on_each_pair's_order": {"agree": 0, "disagree": 0, "too_close_to_tell": 1}, "mean_difference": 0.0, "mean_absolute_difference_as_percent_of_the_mean_size": null, "mean_absolute_difference_in_changes_between_members_as_percent_of_their_mean_size": null}, "RPBE against rev-vdW-DF2": {"on_each_member's_sign": {"agree": 0, "disagree": 0, "too_close_to_tell": 2}, "on_each_pair's_order": {"agree": 0, "disagree": 0, "too_close_to_tell": 1}, "mean_difference": 0.0, "mean_absolute_difference_as_percent_of_the_mean_size": null, "mean_absolute_difference_in_changes_between_members_as_percent_of_their_mean_size": null}}}]}